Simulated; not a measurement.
{"reaction": "GaF3 + AlI3 → GaF2I + AlFI2", "what": "Exchange of ligands in the gas: F on Ga changes places with I on the Al of AlI3.", "about": "One reaction of two uncharged molecules in the gas. The first is a precursor for atomic layer or chemical vapour deposition, a fragment of one or the product of its earlier exchanges, and the other a co-reactant, etchant, by-product or radical that it may meet. Such reactions run where doses overlap, and are only analogues of those on a surface. The reaction was listed by rule, so the same pair may react faster in another way, and its molecules may never have been made. Each is taken as a monomer, though some, such as BH3 and many of Al's, dimerise. Formulas show which atoms are joined, and no multiple bonds.", "method": {"program": "PySCF 2.15.1, in Gaussian basis sets with density fitting. Elements beyond Kr have scalar-relativistic core potentials, and lighter ones no relativity.", "search": "The learned potential OrbMol-v2 searched each molecule's shapes, conformers and spins. It sought the path from random guesses with the bonds half made, and by drawing the free molecules together, and followed each saddle down on both sides. Isomers of one complex are taken to interconvert freely.", "structures": "The lowest few forms of each molecule and the lowest path's saddles were relaxed in ωB97X-D3(BJ), in def2-TZVP with def2-SVP on C and H. So were that path's intermediates, and the reactants' complex and the deepest one where the potential binds them by over 34 kJ/mol, in one whole spin. That functional also gave the harmonic vibrations (by finite differences), the dipoles, the Mayer bond orders and the Hirshfeld charges, whose free atoms are spherical, spin-restricted Hartree–Fock ones.", "energies": "Single points on those structures in def2-TZVPD, with no counterpoise correction. ωB97M-V is the main method, and each molecule has the spin that is lowest in it. Open shells are unrestricted, and so is a singlet saddle, pair's complex or molecule with a partly filled d shell, where ωB97X-D3(BJ) finds that lower. Those states were tested for stability only in that functional, from which the others start. The d⁰ molecules of Cr, Ru and Os were tested too, unless a doubt says otherwise, but are taken as open shells only where all four functionals prefer that by 8 kJ/mol or more, since exact exchange favours it. Other singlet molecules are restricted and untested. r²SCAN has no exact exchange, and usually puts barriers too low. Spin–orbit coupling is left out, but for the levels of free O, OH and halogen atoms, which are from separate first-order PBE0 runs in our DFT code.", "CCSD(T)": "On restricted Hartree–Fock orbitals with a frozen core, in def2-TZVPP, plus MP2's change on going to def2-QZVPP. It isn't extrapolated to a complete basis. Transition metals' outer s and p shells, and the d shells of Ga to Br and In to I, are correlated in these valence bases with no counterpoise correction, which overbinds their saddles and complexes (by up to 26 kJ/mol, or 39%, in a few tests in MP2).", "thermal_terms": "Ideal gases at 1 bar, of rigid rotors with unscaled harmonic vibrations, each in one conformer. The entropy of modes under about 100 cm⁻¹ is damped by Grimme's formula. All the methods share these terms.", "rates": "Transition-state theory from the free reactants over each saddle, with Eckart's tunnelling. That is in series with their meeting, as hard spheres 5 Å across, and with the products' parting, by detailed balance with such a meeting (or for a single product, with its falling apart at kT/h). They're forward rates, in the limit of high pressure, with any complex in a steady state. An error of 10 kJ/mol changes one eightfold at 300 °C. The shared entropies' error can be tenfold too, and isn't in the spread."}, "known_errors": ["Against measurements on small molecules, ωB97M-V missed three of our five marks. Its reaction enthalpies are off by 7 kJ/mol on average (8%) in 27 cases with no transition metal, which passed, and by 20 (24%) in 14 with one, which missed. Its 16 rates of abstraction are off threefold on average, which passed. Its 12 other rates are off twentyfold, and their changes between like cases by 106%, which missed. The worst are its only two of transition metals: Ti(NMe2)4 with NH3 is ten million times too slow, for no known reason, and Fe(CO)4 with H2, which changes spin, 20,000 times too fast. Its 20 activation energies are off by 7 kJ/mol (42%), which missed. In that order CCSD(T), which lacks that Ti case, is off by 6%, 16%, elevenfold, eightfold and 21%. Four more cases have no calculated rate. Nearly all the rates are of silanes and germanes, and none is of Mo, W, Ru, Rh or Ir, nor of an exchange between centres, a silylation, an addition to an oxo or a transfer of O.", "In 47 random cases with a rate, most of them small, a separate search from other random starts gave one over ten times higher in 1 (2%), by 300,000 times, and over ten times lower in 2.", "DFT refines only the potential's lowest saddle for a stage, unless that fails. "], "molecules": {"GaF3": {"spin": "singlet", "reacting_bonds": ["Ga–F 1.73 Å, order 1.06"], "charges_e": ["Ga +0.83"], "dipole_D": 0.02, "symmetry_number": 6}, "AlI3": {"spin": "singlet", "reacting_bonds": ["Al–I 2.43 Å, order 1.29"], "charges_e": ["Al +0.35"], "dipole_D": 0.01, "symmetry_number": 6}, "GaF2I": {"spin": "singlet", "reacting_bonds": ["Ga–I 2.41 Å, order 1.22"], "charges_e": ["Ga +0.63"], "dipole_D": 2.1, "symmetry_number": 2}, "AlFI2": {"spin": "singlet", "reacting_bonds": ["Al–F 1.64 Å, order 1.14"], "charges_e": ["Al +0.50"], "dipole_D": 0.93, "symmetry_number": 2}}, "reaction_enthalpy_at_298_K_kJ_mol": {"ωB97M-V": -85.1, "PW6B95-D3(BJ)": -82.6, "PBE0-D3(BJ)": -79.1, "r²SCAN-D4": -85.7, "CCSD(T)": -83.5, "range": "6.6 kJ/mol, 8% of their mean size", "signs": "agree"}, "of_which_zero_point_kJ_mol": 0.5, "reaction_entropy_at_298_K_J_mol_K": 21.8, "ωB97M-V_reaction_free_energy_at_1_bar_kJ_mol": {"100 °C": -93.4, "200 °C": -95.9, "300 °C": -98.5, "400 °C": -101.1}, "paths": [{"whole_spin": "singlet", "tries": 64, "path": "The lowest found. A lower one may exist.", "stages": [{"no_barrier": "On the potential the free reactants can fall together into the products' complex with no barrier. ωB97X-D3(BJ) single points at 20 places on that approach, from +1 to -276 kJ/mol over those molecules in their lowest spins, show none over 4 kJ/mol, though one between two of them wouldn't show, and that functional and basis tend to bind more than ωB97M-V does."}], "lowest_complexes_found": [{"what": "the products' complex", "enthalpy_over_the_free_reactants_at_298_K_kJ_mol": {"ωB97M-V": -267.7, "PW6B95-D3(BJ)": -266.0, "PBE0-D3(BJ)": -261.0, "r²SCAN-D4": -270.8, "range": "9.8 kJ/mol, 4% of their mean size", "signs": "agree"}, "entropy_at_298_K_J_mol_K": -153.5, "parting": ["Ga–F 4.08 Å, order 0.00", "Al–I 4.83 Å, order 0.00"], "forming": ["Ga–I 2.43 Å, order 1.22", "Al–F 1.65 Å, order 1.15"], "other_bonds_between_the_two": ["Ga–I 2.58 Å, order 0.70", "F–Al 1.76 Å, order 0.72"], "charge_on_the_first_reactants_atoms_e": -0.32}]}], "rates": {"no_saddle": "The methods enter only by the reaction's free energy, so their agreement says nothing of the rate's error.", "°C": [100, 200, 300, 400], "log10_rate_constant_cm3_per_molecule_and_s": {"hard spheres": [-9.6, -9.6, -9.6, -9.5]}, "ωB97M-V_log10_chance_per_collision": [0.0, 0.0, 0.0, 0.0], "ωB97M-V_limited_at_300_°C_by": "the reactants' meeting, so this is only a ceiling, and the need to line up can make the real rate far lower"}, "doubts": ["Some of these results are doubtful; see the notes after them."], "notes_on_the_results": {"doubts": ["At 100 °C and 1 bar a complex's free energy in ωB97M-V is 116 kJ/mol under both the free reactants' and the products'. So once collisions have cooled it the pair can be held there, and the products may come far more slowly than this rate, which counts only free reactants."]}, "run_times": ["search over shapes, conformers and spins, with the learned potential OrbMol-v2, 4 runs (4 atoms): 13 to 18 s each on 4 vCPUs (AMD EPYC, Intel Xeon).", "ωB97X-D3(BJ) relaxations and vibrations, and single points in four functionals, in PySCF (4 atoms): 86 s on 4 vCPUs (Intel Xeon).", "ωB97X-D3(BJ) relaxations and vibrations, and single points in four functionals, in PySCF, 3 runs (4 atoms): 75 to 127 s each on 8 vCPUs (AMD EPYC).", "search for a reaction's path, with the learned potential OrbMol-v2 (8 atoms): 121 s on 16 vCPUs (AMD EPYC).", "ωB97X-D3(BJ) single points along a path, in PySCF (8 atoms): 420 s on 16 vCPUs (AMD EPYC).", "ωB97X-D3(BJ) relaxation of a complex, its vibrations, and single points in four functionals, in PySCF (8 atoms): 919 s on 16 vCPUs (Intel Xeon).", "CCSD(T) in a triple-zeta basis, and MP2 in that and a quadruple-zeta one, in PySCF (4 atoms): 91 s on 4 vCPUs (Intel Xeon).", "CCSD(T) in a triple-zeta basis, and MP2 in that and a quadruple-zeta one, in PySCF, 3 runs (4 atoms): 89 to 289 s each on 8 vCPUs (AMD EPYC)."]}